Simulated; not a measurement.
{"formula": "Ca3Lu4O9", "space_group": "R3", "property": "surface energy and band edges", "of": {"face": "(1 0 -1 7)", "terminations": ["half a plane of O, with O at 0.39 Å beneath it as cut", "half a plane of O, with O at 0.25 Å beneath it as cut"]}, "method": {"name": "r²SCAN on a slab", "program": "dft"}, "notes": ["The cut leaves half of one plane on each side, and a face that ends in a whole plane can have very different values.", "The cut breaks 11.2 Lu–O (2.15 to 2.42 Å) and 9.3 Ca–O (2.30 to 2.71 Å) bonds per nm², for the two new faces together.", "The slab's two sides differ, so its energy and stress are their means, and any pair of numbers is in the order of the terminations.", "The slab is bare and stoichiometric. A learned potential (PET-OMat) chose its cut.", "The remaining notes are on the crystal's structure and ground state.", "The gap in r²SCAN is typically 20 to 30% too narrow, by our tests."], "caution": "Some of these results are doubtful; see the notes after them.", "values": {"mean_surface_energy_J_per_m2": null, "ionisation_energy_eV": null, "electron_affinity_eV": null}, "structure": {"cell": {"a": 5.705, "c": 24.493}, "sites": [["Ca", "3a", 0, 0, 0], ["Ca", "3a", 0, 0, 0.1749], ["Ca", "3a", 0, 0, 0.5614], ["Lu", "3a", 0, 0, 0.3054], ["Lu", "3a", 0, 0, 0.4308], ["Lu", "3a", 0, 0, 0.7431], ["Lu", "3a", 0, 0, 0.8702], ["O", "9b", 0.0246, 0.7167, 0.3701], ["O", "9b", 0.0585, 0.3444, 0.4793], ["O", "9b", 0.0575, 0.7159, 0.919]], "relaxed_in": "r²SCAN", "starting_structure": "a guess, made by putting other elements into another crystal's structure, and relaxing or resizing it with learned potentials", "slab": {"atoms": 192, "thickness_A": 17.1, "surface_cell": {"a": 11.41, "b": 14.41, "gamma": 101.4}}}, "ground_state": {"method": "r²SCAN", "program": "dft", "energy_above_hull_meV_per_atom": 96, "magnetic_order": "none"}, "notes_on_the_results": {"notes": ["As cut, the slab has an electric field inside, from a polar cut or from charge that passes between its sides, and it wasn't relaxed. Another termination of this face needn't have one. Such a field tilts a slab's levels, and makes its energy depend on its thickness. So its figures are unreliable, and none is given as a value."], "on_the_method": {"known_error": "None applies, since it gives no value."}}, "run_times": {"this_property": ["The learned potential PET-OMat, first guess at the structure, which DFT may not use (16 atoms): 6 s on 4 vCPUs (AMD EPYC).", "The learned potential PET-OMat, screening and relaxations of candidate slabs, 6 runs (at most 128 atoms): from 92 s (1 face) to 7.6 min (15 faces) on 16 vCPUs, summing to 22 min.", "r²SCAN single point, 26 runs: from 26 s (32 atoms, 36 k-points) to 15 min (80 atoms, 70 k-points, cell with vacuum) on 16 vCPUs, summing to 2.3 h.", "r²SCAN single point, 6 runs (16 atoms): from 31 s (48 k-points) to 62 s (72 k-points) on 4 vCPUs (Intel Xeon), summing to 4.3 min.", "r²SCAN single point (192 atoms, 20 k-points, cell with vacuum): 37 min on 32 vCPUs (Intel Xeon).", "r²SCAN single point with band energies, 2 runs (16 atoms, bands at 1 k-point): 12 s (32 k-points) and 16 s (25 k-points) on 4 vCPUs (Intel Xeon).", "HSE06 single point with band energies (16 atoms, 25 k-points, bands at 1 k-point): 28 s on 16 vCPUs (Intel Xeon).", "Together these used 62 vCPU-hours.", "These runs were for 10 cuts of its faces together."]}}